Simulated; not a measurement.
{"reaction": "MoO2(acac)2 + BH3 → MoH(O)(BH2O)(acac)2", "what": "Addition in the gas: the B–H bond of BH3 adds across Mo=O, with H going to Mo.", "abbreviations": {"acac": "acetylacetonate, C5H7O2"}, "about": "One reaction of two uncharged molecules in the gas. The first is a precursor for atomic layer or chemical vapour deposition, a fragment of one or the product of its earlier exchanges, and the other a co-reactant, etchant, by-product or radical that it may meet. Such reactions run where doses overlap, and are only analogues of those on a surface. The reaction was listed by rule, so the same pair may react faster in another way, and its molecules may never have been made. Each is taken as a monomer, though some, such as BH3 and many of Al's, dimerise. Formulas show which atoms are joined, and no multiple bonds.", "method": {"program": "PySCF 2.15.1, in Gaussian basis sets with density fitting. Elements beyond Kr have scalar-relativistic core potentials, and lighter ones no relativity.", "search": "The learned potential OrbMol-v2 searched each molecule's shapes, conformers and spins. It sought the path from random guesses with the bonds half made, and by drawing the free molecules together, and followed each saddle down on both sides. Isomers of one complex are taken to interconvert freely.", "structures": "The lowest few forms of each molecule and the lowest path's saddles were relaxed in ωB97X-D3(BJ), in def2-TZVP with def2-SVP on C and H. So were that path's intermediates, and the reactants' complex and the deepest one where the potential binds them by over 34 kJ/mol, in one whole spin. That functional also gave the harmonic vibrations (by finite differences), the dipoles, the Mayer bond orders and the Hirshfeld charges, whose free atoms are spherical, spin-restricted Hartree–Fock ones.", "energies": "Single points on those structures in def2-TZVPD, with no counterpoise correction. ωB97M-V is the main method, and each molecule has the spin that is lowest in it. Open shells are unrestricted, and so is a singlet saddle, pair's complex or molecule with a partly filled d shell, where ωB97X-D3(BJ) finds that lower. Those states were tested for stability only in that functional, from which the others start. The d⁰ molecules of Cr, Ru and Os were tested too, unless a doubt says otherwise, but are taken as open shells only where all four functionals prefer that by 8 kJ/mol or more, since exact exchange favours it. Other singlet molecules are restricted and untested. r²SCAN has no exact exchange, and usually puts barriers too low. Spin–orbit coupling is left out, but for the levels of free O, OH and halogen atoms, which are from separate first-order PBE0 runs in our DFT code.", "thermal_terms": "Ideal gases at 1 bar, of rigid rotors with unscaled harmonic vibrations, each in one conformer. The entropy of modes under about 100 cm⁻¹ is damped by Grimme's formula. All the methods share these terms.", "rates": "Transition-state theory from the free reactants over each saddle, with Eckart's tunnelling. That is in series with their meeting, as hard spheres 5 Å across, and with the products' parting, by detailed balance with such a meeting (or for a single product, with its falling apart at kT/h). They're forward rates, in the limit of high pressure, with any complex in a steady state. An error of 10 kJ/mol changes one eightfold at 300 °C. The shared entropies' error can be tenfold too, and isn't in the spread."}, "known_errors": ["Against measurements on small molecules, ωB97M-V missed three of our five marks. Its reaction enthalpies are off by 7 kJ/mol on average (8%) in 27 cases with no transition metal, which passed, and by 20 (24%) in 14 with one, which missed. Its 16 rates of abstraction are off threefold on average, which passed. Its 12 other rates are off twentyfold, and their changes between like cases by 106%, which missed. The worst are its only two of transition metals: Ti(NMe2)4 with NH3 is ten million times too slow, for no known reason, and Fe(CO)4 with H2, which changes spin, 20,000 times too fast. Its 20 activation energies are off by 7 kJ/mol (42%), which missed. In that order CCSD(T), which lacks that Ti case, is off by 6%, 16%, elevenfold, eightfold and 21%. Four more cases have no calculated rate. Nearly all the rates are of silanes and germanes, and none is of Mo, W, Ru, Rh or Ir, nor of an exchange between centres, a silylation, an addition to an oxo or a transfer of O.", "In 47 random cases with a rate, most of them small, a separate search from other random starts gave one over ten times higher in 1 (2%), by 300,000 times, and over ten times lower in 2.", "DFT refines only the potential's lowest saddle for a stage, unless that fails. "], "molecules": {"MoO2(acac)2": {"spin": "singlet", "charges_e": ["Mo +0.93"], "dipole_D": 7.13, "symmetry_number": 2}, "BH3": {"spin": "singlet", "reacting_bonds": ["B–H 1.20 Å, order 0.98"], "charges_e": ["B +0.18"], "dipole_D": 0.0, "symmetry_number": 6}, "MoH(O)(BH2O)(acac)2": {"spin": "singlet", "reacting_bonds": ["Mo–H 1.64 Å, order 0.94", "B–O 1.33 Å, order 1.32"], "charges_e": ["Mo +0.88", "B +0.15"], "dipole_D": 6.67, "symmetry_number": 1}}, "the_parted_bond_in_the_product": "B–H 2.49 Å, order 0.00", "reaction_enthalpy_at_298_K_kJ_mol": {"ωB97M-V": -68.3, "PW6B95-D3(BJ)": -63.5, "PBE0-D3(BJ)": -61.7, "r²SCAN-D4": -60.0, "range": "8.3 kJ/mol, 13% of their mean size", "signs": "agree"}, "of_which_zero_point_kJ_mol": 13.7, "reaction_entropy_at_298_K_J_mol_K": -145.7, "ωB97M-V_reaction_free_energy_at_1_bar_kJ_mol": {"100 °C": -13.7, "200 °C": 1.3, "300 °C": 16.3, "400 °C": 31.1}, "paths": [{"whole_spin": "singlet", "tries": 248, "path": "The lowest found. A lower one may exist.", "stages": [{"imaginary_mode_cm-1": "249i", "enthalpy_over_the_free_reactants_at_298_K_kJ_mol": {"ωB97M-V": -34.2, "PW6B95-D3(BJ)": -42.6, "PBE0-D3(BJ)": -46.3, "r²SCAN-D4": -56.9, "range": "22.7 kJ/mol, 50% of their mean size", "signs": "agree"}, "of_which_zero_point_kJ_mol": 11.9, "entropy_at_298_K_J_mol_K": -147.1, "parting": ["B–H 1.22 Å, order 0.86"], "forming": ["Mo–H 2.56 Å, order 0.14", "B–O 1.62 Å, order 0.55"], "other_bonds_between_the_two": ["Mo–B 2.72 Å, order 0.14"], "charge_on_the_first_reactants_atoms_e": 0.33, "structure_Å": "Mo 0.00 0.00 0.00; C 2.19 -2.40 -3.03; H 1.71 -1.87 -3.87; H 2.28 -3.46 -3.27; H 3.19 -1.96 -2.90; C 1.39 -2.15 -1.79; O 1.30 -0.94 -1.42; C 0.80 -3.22 -1.09; H 0.92 -4.23 -1.47; C 0.16 -3.04 0.14; C -0.33 -4.21 0.94; H 0.15 -4.19 1.93; H -1.41 -4.09 1.10; H -0.13 -5.17 0.44; O -0.02 -1.90 0.70; C 2.10 3.34 -1.69; H 1.82 3.05 -2.72; H 1.37 4.08 -1.35; H 3.11 3.78 -1.70; C 2.02 2.13 -0.80; O 0.83 1.59 -0.77; C 3.10 1.68 -0.09; H 4.05 2.21 -0.18; C 3.03 0.58 0.83; C 4.23 0.22 1.66; H 4.35 -0.87 1.68; H 4.05 0.56 2.69; H 5.15 0.70 1.29; O 1.99 -0.10 1.01; O -1.27 -0.23 -1.04; O -0.63 0.47 1.55; B -1.66 1.71 1.32; H -2.76 1.27 1.57; H -1.21 2.55 2.07; H -1.51 2.05 0.16"}, {"imaginary_mode_cm-1": "232i", "enthalpy_over_the_free_reactants_at_298_K_kJ_mol": {"ωB97M-V": -50.7, "PW6B95-D3(BJ)": -45.4, "PBE0-D3(BJ)": -45.2, "r²SCAN-D4": -45.1, "range": "5.6 kJ/mol, 12% of their mean size", "signs": "agree"}, "of_which_zero_point_kJ_mol": 10.7, "entropy_at_298_K_J_mol_K": -148.8, "parting": ["B–H 2.27 Å, order 0.03"], "forming": ["Mo–H 1.66 Å, order 0.92", "B–O 1.35 Å, order 1.18"], "charge_on_the_first_reactants_atoms_e": 0.02, "structure_Å": "Mo 0.00 0.00 0.00; C 1.85 -1.31 -3.76; H 1.14 -0.87 -4.48; H 2.25 -2.25 -4.17; H 2.66 -0.59 -3.61; C 1.14 -1.52 -2.44; O 0.62 -0.46 -1.95; C 1.06 -2.78 -1.86; H 1.52 -3.63 -2.36; C 0.24 -3.00 -0.74; C -0.04 -4.40 -0.26; H 0.30 -4.49 0.78; H -1.12 -4.57 -0.26; H 0.46 -5.16 -0.88; O -0.34 -2.08 -0.08; C 2.37 3.18 -1.90; H 1.80 3.13 -2.84; H 1.96 4.03 -1.32; H 3.43 3.37 -2.12; C 2.15 1.91 -1.13; O 0.94 1.70 -0.80; C 3.25 1.07 -0.84; H 4.23 1.39 -1.17; C 3.14 -0.11 -0.09; C 4.37 -0.92 0.23; H 4.24 -1.93 -0.18; H 4.46 -1.02 1.33; H 5.29 -0.48 -0.17; O 2.05 -0.56 0.37; O -1.46 0.60 -0.49; O -0.41 -0.60 1.80; B -0.36 0.12 2.94; H -1.16 1.00 3.14; H 0.47 -0.16 3.77; H 0.29 1.23 1.07"}], "lowest_complexes_found": [{"what": "the reactants' complex", "enthalpy_over_the_free_reactants_at_298_K_kJ_mol": {"ωB97M-V": -75.2, "PW6B95-D3(BJ)": -88.6, "PBE0-D3(BJ)": -92.9, "r²SCAN-D4": -97.8, "range": "22.6 kJ/mol, 26% of their mean size", "signs": "agree"}, "entropy_at_298_K_J_mol_K": -146.0, "parting": ["B–H 1.22 Å, order 0.96"], "forming": ["Mo–H 3.48 Å, order 0.00", "B–O 1.58 Å, order 0.56"], "charge_on_the_first_reactants_atoms_e": 0.38}, {"what": "an intermediate with both the old and the new bonds", "enthalpy_over_the_free_reactants_at_298_K_kJ_mol": {"ωB97M-V": -83.1, "PW6B95-D3(BJ)": -93.0, "PBE0-D3(BJ)": -96.8, "r²SCAN-D4": -101.8, "range": "18.7 kJ/mol, 20% of their mean size", "signs": "agree"}, "entropy_at_298_K_J_mol_K": -163.0, "parting": ["B–H 1.36 Å, order 0.46"], "forming": ["Mo–H 1.81 Å, order 0.53", "B–O 1.44 Å, order 0.92"], "other_bonds_between_the_two": ["Mo–B 2.41 Å, order 0.27"], "charge_on_the_first_reactants_atoms_e": 0.17}]}], "rates": {"°C": [100, 200, 300, 400], "log10_rate_constant_cm3_per_molecule_and_s": {"ωB97M-V": [-9.6, -10.3, -10.8, -11.2], "PW6B95-D3(BJ)": [-9.3, -9.7, -10.3, -10.7], "PBE0-D3(BJ)": [-9.2, -9.5, -10.1, -10.6], "r²SCAN-D4": [-9.2, -9.5, -10.0, -10.5], "range": [0.4, 0.8, 0.8, 0.7]}, "ωB97M-V_log10_chance_per_collision": [-0.4, -1.1, -1.7, -2.1], "ωB97M-V_limited_at_300_°C_by": "a saddle", "ωB97M-V_tunnelling_factor_at_the_highest_saddle": [1.0, 1.0, 1.0, 1.0]}, "doubts": ["A single product has to lose its energy in collisions, so at a reactor's low pressure the rate can be far lower, or the product may fall apart in another way.", "Some of these results are doubtful; see the notes after them."], "notes_on_the_results": {"doubts": ["Its highest saddle lies below the free reactants in electronic energy, where transition-state theory overstates the rate. No barrier was sought on the way into the complex before it."]}, "run_times": ["search over shapes, conformers and spins, with the learned potential OrbMol-v2, 2 runs (31 to 35 atoms): 189 to 259 s each on 16 vCPUs (AMD EPYC).", "ωB97X-D3(BJ) relaxations and vibrations, and single points in four functionals, in PySCF, 2 runs (31 to 35 atoms): 3,719 to 8,384 s each on 32 vCPUs (AMD EPYC).", "search over shapes, conformers and spins, with the learned potential OrbMol-v2 (4 atoms): 12 s on 4 vCPUs (AMD EPYC).", "ωB97X-D3(BJ) relaxations and vibrations, and single points in four functionals, in PySCF (4 atoms): 14 s on 4 vCPUs (AMD EPYC).", "search for a reaction's path, with the learned potential OrbMol-v2, 2 runs (35 atoms): 2,758 to 3,218 s each on 16 vCPUs (AMD EPYC).", "ωB97X-D3(BJ) saddle search and vibrations, and single points in four functionals, in PySCF, 2 runs (35 atoms): 5,658 to 6,678 s each on 32 vCPUs (AMD EPYC).", "ωB97X-D3(BJ) relaxation of a complex, its vibrations, and single points in four functionals, in PySCF, 2 runs (35 atoms): 7,503 to 7,643 s each on 32 vCPUs (AMD EPYC)."]}